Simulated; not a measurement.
{"property": "nucleation of a metal on a surface: a small cluster", "metal": "Re", "atoms": 2, "substrate": "bare Si(100), with buckled dimers (p(2×2))", "series": ["Re clusters on bare Si(100), with buckled dimers (p(2×2)), by the number of atoms", "Clusters of 2 atoms on bare Si(100), with buckled dimers (p(2×2)), by the metal", "Clusters of 2 Re atoms, by the substrate"], "slab": "The slab was cut from the bulk crystal, with 7 atomic layers and an H-capped back. The lowest 2 layers and their H are held. Its cell has 72 atoms. The p(2×2) buckling stands in for the real face's closely related c(4×2).", "method": "Plane-wave PAW DFT, with a dipole correction, a 2×2 k-mesh shifted off Γ and 0.03 eV of Gaussian smearing, from which the energies are extrapolated to none. r²SCAN+rVV10 (cutoff 510 eV) chose the structures. PBEsol (510 eV) and rev-vdW-DF2 (510 eV) relaxed those again wherever they give a value, with no wider search. All are on r²SCAN+rVV10's lattice. HSE06+D3(BJ) (510 eV) gives single points on r²SCAN+rVV10's structures. In the DFT code each final energy had a search for lower electronic states with collinear spins, which doesn't try every magnetic order. There is no spin–orbit, zero-point or thermal term, and no vibrations were calculated. The free atom is in each method's lowest state, which needn't be the real atom's.", "search": "The learned potentials PET-MAD-S v1.6.0 and PET-OMat-S v1.0.0 (with D3) and a third one relaxed 486 random, grown and altered starts, some of them as deep as the lone adatom, and any that split or came within 4.3 Å of its periodic image was dropped. r²SCAN+rVV10 at 450 eV on a 1×1 k-mesh shifted off Γ began to relax 16 of their low structures, and went on with 6, of which 3 had the full settings. A potential also chose some of the relaxations' steps, but every structure here ends on DFT's own forces (at most 0.06 eV/Å, or 0.08 in the other relaxed methods). The lone adatom was relaxed from a structure that another search had found.", "definitions": "On the learned potentials most of this metal's clusters break bonds of this surface, so flat and heaped ones aren't compared. The energies are of the lowest structure that was met by relaxing clusters onto the surface, and include any reaction, so the binding against free atoms is only a lower bound. A positive binding is a gain.", "known_errors": "This method missed our own marks against measurements. In r²SCAN+rVV10, dimers' binding on metals had a median error of 47% (0.09 eV; always guessing the measured median gives 34%), too strong in 6 of 14, with the right sign in 10 of 11 changes over 0.1 eV. Lone atoms' binding, nearly all on metals, had a median error of 26% (0.53 eV; always guessing the measured median gives 15%), too strong in 21 of 26, with the right sign in 48 of 62 changes over 0.1 eV. Whether the flat cluster of six is the lower gave the observed wetting in 50 of 59 pairs, and wrongly said 'wets' in 9 and 'does not wet' in 0, while guessing that metals alone are wetted gets 50. No nitride, silica or passivated face was among these. A search of twice the effort from another seed, on 5 random pairs of this sort, ended over 0.1 eV lower for 3 of 10 structures and as much higher for 1 (by at most 0.6 eV, or 4% of that one's binding against free atoms).", "doubts": ["Some of these results are doubtful; see the notes after them."], "energies_eV": {"binding per atom, against lone adatoms": {"r²SCAN+rVV10": -1.12, "PBEsol": -1.06, "HSE06+D3(BJ)": -0.85}, "energy per atom over the bulk metal": {"r²SCAN+rVV10": 1.22, "PBEsol": 0.88}, "binding per atom, against free atoms": {"r²SCAN+rVV10": 6.74, "PBEsol": 7.91, "HSE06+D3(BJ)": 6.2}}, "agreement_on_the_sign": {"binding per atom, against lone adatoms": "all 3 methods agree"}, "structures_in_r²SCAN+rVV10": {"surface_cell_ang": [[10.87, 0.0], [0.0, 10.87]], "lowest": {"shape": "a line", "distances_between_neighbours_ang": [3.14], "each_atom's_nearest_in_the_slab_ang": ["Si 2.37, Si 2.50, Si 2.51, Si 2.54, Si 2.57, Si 2.59", "Si 2.44, Si 2.52, Si 2.54, Si 2.55, Si 2.57, Si 2.69"], "heights_over_the_clean_slab's_highest_atom_but_H_ang": [-2.0, -3.99], "slab_bonds_parted": {"Si–Si": 2}, "largest_move_of_a_slab_atom_but_H_ang": 1.17, "atoms'_Hirshfeld_moments_muB": [0.1, 0.4], "moment_of_the_cell_muB": 1.0, "work_function_eV": 4.66, "binding_within_the_cluster_lifted_off_and_frozen_eV": 0.74, "binding_of_that_frozen_cluster_to_the_slab_eV": 12.74, "distance_to_its_periodic_image_ang": 8.7, "atoms_from_its_middle_ang": ["Re -0.04 -1.21 1.00", "Re 0.04 1.21 -1.00"], "nearest_slab_atoms_ang": ["Si 0.06 -1.31 -1.37", "Si 1.74 0.52 0.62", "Si -1.72 -2.97 0.43", "Si -1.41 -0.08 -2.60", "Si -1.47 2.71 0.38", "Si -0.27 1.20 1.79", "Si 1.32 2.76 -2.59", "Si -2.51 -1.05 1.68", "Si 2.43 -1.57 1.66", "Si -0.93 -0.52 3.39", "Si 0.21 -3.78 1.63", "Si 0.88 -2.25 3.28", "Si 2.70 1.37 -1.36", "Si -2.71 1.33 -1.13", "Si -0.04 4.02 -1.06", "Si -0.03 1.35 -3.94"]}}, "states_in_HSE06+D3(BJ)": {"lowest": {"moment_of_the_cell_muB": 1.0, "work_function_eV": 4.56}, "clean slab": {"band_edges_from_the_vacuum_on_a_2x2_mesh_through_Gamma_eV": [-5.52, -4.79]}}, "lone_adatom": {"binding_against_the_free_atom_eV": {"r²SCAN+rVV10": 7.86, "PBEsol": 8.96, "rev-vdW-DF2": 7.71, "HSE06+D3(BJ)": 7.05}, "in_r²SCAN+rVV10": {"each_atom's_nearest_in_the_slab_ang": ["Si 2.31, Si 2.48, Si 2.48, Si 2.56, Si 2.56, Si 2.58"], "heights_over_the_clean_slab's_highest_atom_but_H_ang": [-1.96], "slab_bonds_parted": {"Si–Si": 2}, "largest_move_of_a_slab_atom_but_H_ang": 1.14, "atoms'_Hirshfeld_moments_muB": [0.0], "moment_of_the_cell_muB": 0.0, "work_function_eV": 4.64}}, "free_atom's_unpaired_electrons": {"r²SCAN+rVV10": 5.0, "PBEsol": 5.0, "rev-vdW-DF2": 5.0, "HSE06+D3(BJ)": 5.0}, "bulk_metal_cohesive_energy_eV": {"r²SCAN+rVV10": 7.96, "PBEsol": 8.79, "rev-vdW-DF2": 8.08}, "clean_slab_in_r²SCAN+rVV10": {"band_edges_from_the_vacuum_on_a_2x2_mesh_through_Gamma_eV": [-5.36, -4.98]}, "notes_on_the_results": {"doubts": ["The lone adatom lies 2.0 Å below the slab's highest atom but H, and so in the surface or a hollow of it.", "An atom of the lowest cluster lies 4.0 Å below the slab's highest atom but H, and so in the surface or a hollow of it.", "The cluster that the energies use lies wholly beneath the slab's top layer, so they say nothing of how the metal binds to this surface or wets it.", "No energy in rev-vdW-DF2 is given that would use r²SCAN+rVV10's lowest cluster of 2. ", "On the learned potentials, bonds of the slab parted under 59% of the clusters of four that were let down on it. Such structures are many, so a lower one may well have been missed, for the lone adatom too.", "The program questioned the state or energy of the lone adatom in HSE06+D3(BJ) (dispersion_reference_change), the lowest cluster in HSE06+D3(BJ) (changed_filling) and the clean slab in HSE06+D3(BJ) (dispersion_reference_change)."]}, "run_times": ["relaxations with a learned potential, and not DFT, 3 runs (73 to 74 atoms): 5 to 11 s each on one shared H100.", "search for a cluster's structures on the learned potential PET-MAD-S v1.6.0, 2 runs (73 to 74 atoms): 419 to 437 s each on 8 vCPUs (AMD EPYC, Intel Xeon).", "search for a cluster's structures on the learned potential PET-OMat-S v1.0.0, 2 runs (73 to 74 atoms): 202 to 470 s each on 8 vCPUs (AMD EPYC).", "r²SCAN+rVV10 points of a first look at a cluster, in the DFT code, 11 runs (73 to 74 atoms): 11 to 21 s each on one H100.", "r²SCAN+rVV10 points of a first look at a cluster (first steps chosen on PET-MAD-S v1.6.0, corrected to them), in the DFT code, 6 runs (73 to 74 atoms): 20 to 43 s each on one H100.", "r²SCAN+rVV10 points of a first look at a cluster (first steps chosen on PET-OMat-S v1.0.0, corrected to them), in the DFT code, 7 runs (73 to 74 atoms): 19 to 36 s each on one H100.", "r²SCAN+rVV10 points that relax a cluster (first steps chosen on PET-OMat-S v1.0.0, corrected to them), in the DFT code, 4 runs (73 to 74 atoms): 17 to 26 s each on one H100.", "r²SCAN+rVV10 points that relax a cluster (first steps chosen on PET-MAD-S v1.6.0, corrected to them), in the DFT code, 5 runs (73 to 74 atoms): 20 to 28 s each on one H100.", "r²SCAN+rVV10 points that relax a cluster, with the search for lower states (first steps chosen on PET-OMat-S v1.0.0, corrected to them), in the DFT code, 3 runs (73 to 74 atoms): 26 to 54 s each on one H100.", "search for a cluster's structures at the lone adatom's depth, on the learned potential PET-MAD-S v1.6.0, 2 runs (74 atoms): 75 to 83 s each on 16 vCPUs (Intel Xeon).", "search for a cluster's structures at the lone adatom's depth, on the learned potential PET-OMat-S v1.0.0, 2 runs (74 atoms): 70 to 114 s each on 16 vCPUs (AMD EPYC, Intel Xeon).", "r²SCAN+rVV10 points that relax a cluster, with the search for lower states (first steps chosen on PET-MAD-S v1.6.0, corrected to them), in the DFT code (74 atoms): 38 s on one H100.", "PBEsol points that relax a cluster, with the search for lower states (first steps chosen on PET-MAD-S v1.6.0, corrected to them), in the DFT code (74 atoms): 29 s on one H100.", "rev-vdW-DF2 points that relax a cluster, with the search for lower states (first steps chosen on PET-MAD-S v1.6.0, corrected to them), in the DFT code (74 atoms): 36 s on one H100.", "HSE06+D3(BJ) single point of a cluster on its slab, with the search for lower states, in the DFT code, 3 runs (73 to 74 atoms): 28 to 49 s each on one H100.", "r²SCAN+rVV10 single points of a cluster lifted off its slab, with the search for lower states, in the DFT code (2 atoms): 19 s on one H100.", "r²SCAN+rVV10 relaxation of a clean slab (72 atoms): 71 s on 16 vCPUs (AMD EPYC).", "test of whether clusters break a slab's bonds, on the learned potential PET-MAD-S v1.6.0 (76 atoms): 163 s on 4 vCPUs (Intel Xeon).", "test of whether clusters break a slab's bonds, on the learned potential PET-OMat-S v1.0.0 (76 atoms): 123 s on 4 vCPUs (Intel Xeon).", "PBEsol relaxation of a clean slab, 2 runs (72 atoms): 16 to 53 s each on 16 vCPUs (AMD EPYC).", "PBEsol points that relax a cluster, with the search for lower states (first steps chosen on PET-OMat-S v1.0.0, corrected to them), in the DFT code (73 atoms): 24 s on one H100.", "rev-vdW-DF2 relaxation of a clean slab, 2 runs (72 atoms): 32 to 65 s each on 16 vCPUs (AMD EPYC).", "rev-vdW-DF2 points that relax a cluster, with the search for lower states (first steps chosen on PET-OMat-S v1.0.0, corrected to them), in the DFT code (73 atoms): 23 s on one H100.", "r²SCAN+rVV10 points that relax a cluster, with the search for lower states, in the DFT code (73 atoms): 19 s on one H100.", "PBEsol points that relax a cluster, with the search for lower states, in the DFT code (73 atoms): 17 s on one H100.", "rev-vdW-DF2 points that relax a cluster, with the search for lower states, in the DFT code (73 atoms): 16 s on one H100.", "r²SCAN+rVV10 single point of a clean slab, with the search for lower states, in the DFT code (72 atoms): 67 s on 16 vCPUs (AMD EPYC).", "r²SCAN+rVV10 states of a free atom in the DFT code (1 atoms): 32 s on 8 vCPUs (AMD EPYC).", "r²SCAN+rVV10 relaxation of a bulk metal in the DFT code (2 atoms): 18 s on 8 vCPUs (AMD EPYC).", "r²SCAN+rVV10 single point of a clean slab, for its band edges, in the DFT code (72 atoms): 10 s on one H200.", "PBEsol single point of a clean slab, with the search for lower states, in the DFT code (72 atoms): 50 s on 16 vCPUs (AMD EPYC).", "PBEsol states of a free atom in the DFT code (1 atoms): 14 s on 8 vCPUs (AMD EPYC).", "PBEsol relaxation of a bulk metal in the DFT code (2 atoms): 11 s on 8 vCPUs (AMD EPYC).", "rev-vdW-DF2 single point of a clean slab, with the search for lower states, in the DFT code (72 atoms): 58 s on 16 vCPUs (AMD EPYC).", "rev-vdW-DF2 states of a free atom in the DFT code (1 atoms): 25 s on 8 vCPUs (AMD EPYC).", "rev-vdW-DF2 relaxation of a bulk metal in the DFT code (2 atoms): 15 s on 8 vCPUs (AMD EPYC).", "HSE06+D3(BJ) single point of a clean slab, with the search for lower states, in the DFT code (72 atoms): 29 s on one H100.", "HSE06+D3(BJ) states of a free atom in the DFT code (1 atoms): 29 s on 8 vCPUs (AMD EPYC).", "HSE06+D3(BJ) single point of a clean slab, for its band edges, in the DFT code (72 atoms): 12 s on one H200."]}